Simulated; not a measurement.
{"formula": "BaCrCoP2", "space_group": "I-4m2", "property": "band gap", "method": {"name": "HSE06, without phonons or spin–orbit coupling", "program": "dft", "known_error": "In our tests HSE06 and r²SCAN disagreed on which magnets are half-metals, as on Co₂MnSi and Co₂FeSi, and we have no test of one spin's gap against measurement."}, "notes": ["The run keeps the crystal's symmetry, so it could miss a gap that needs orbitals or charges to order.", "HSE06 exaggerates a metal's splitting of the spins, and can make a half-metal of one that really has no such gap, or no moments.", "The remaining notes are on the crystal's structure and ground state.", "r²SCAN can give a metal moments that are too large, or that the real one lacks, and can choose the wrong order."], "caution": "The crystal's structure or ground state is in some doubt; see the notes after the results.", "values": {"band_gap_eV": 0.0, "gap_of_one_spin_eV": 1.09}, "structure": {"cell": {"a": 3.908, "c": 12.622}, "sites": [["Ba", "2a", 0, 0, 0], ["Cr", "2c", 0, 0.5, 0.25], ["Co", "2d", 0, 0.5, 0.75], ["P", "4e", 0, 0, 0.3455]], "relaxed_in": "r²SCAN", "starting_structure": "a guess, made by putting other elements into another crystal's structure, and relaxing or resizing it with learned potentials"}, "ground_state": {"method": "r²SCAN", "program": "dft", "energy_above_hull_meV_per_atom": 0, "band_gap_eV": 0.0, "magnetic_order": "ferrimagnetic", "kind_of_order_is_decided_in_this_method": false}, "notes_on_the_results": {"notes": ["It is a half-metal in HSE06: the minority spin has a gap of 1.09 eV, with the Fermi level about 0.6 eV above the gap's lower edge.", "In r²SCAN it isn't a half-metal.", "The remaining notes are on the crystal's structure and ground state.", "The magnetic order is undecided, since the lowest states are too close to rank with confidence."]}, "run_times": {"this_property": ["HSE06 single point with band energies (5 atoms, 147 k-points, bands at 9 k-points, spin-polarised): 7.0 min on 16 vCPUs (AMD EPYC).", "HSE06 single point, with its SCF unconverged, 2 runs (5 atoms, 147 k-points, spin-polarised): 26 to 34 s each on 16 vCPUs (AMD EPYC).", "Together these used 2.1 vCPU-hours."]}}